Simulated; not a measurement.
{"material": "C2/m BiSe₂(100) on P4mm PbTiO₃(100)", "family": "junctions of semiconductors and insulators", "design": {"substrate": "PbTiO3", "film": "BiSe2", "fit": 1}, "method": "One abrupt interface between two stoichiometric slabs in vacuum, at 0 K, with the film strained to the substrate. Indices are on the axes of each space group's standard setting. Each crystal was relaxed beforehand in r²SCAN+rVV10 in VASP. The learned potential PET-MAD ranked its faces and endings, and with D3 chose the arrangement, and but for magnetic metals and some other magnets set the film's thinning and inner displacements and each slab's far face, which DFT holds as they are. r²SCAN+rVV10 in our DFT code (PAW, 480 eV, dipole correction) relaxed up to 6 Å on each side of the interface, and the same atoms of each slab alone, for up to three pairs of endings. The values are those of the pair with the highest work of separation less the cost of its two cuts, which is the potential's. Band edges are those of the unstrained bulk crystals in HSE06, plus any spin–orbit shift, lined up by the atoms' potentials in each slab's middle, and followed to the interface along any field there. The spin–orbit shifts of PbTiO₃ and BiSe₂ are HSE06's own, on that build. They're how far the whole zone's edges move, against the mean potential, when the coupling is turned on.", "check_against_measurements": {"summary": "The valence offsets were compared with published measurements on 103 pairs, whatever face was measured, and the conduction offsets on 40, many of them derived from measured gaps. They were 0.91 and 0.93 eV off (root mean square). Half of the valence offsets were within 0.38 eV, but 19 missed by over 1 eV, and the worst by 3.9 eV. Sorted afterwards, those with a face that is said to be made neutral by a partly filled plane, or with a warning of a field, did no better than predicting no change, and those with a gap of over 6 eV were about 1.2 eV off. The work and the dipole are unchecked. About a fifth of the library was added after this comparison: most of its magnets, ordered alloys and semimetals, every crystal of over 24 atoms, and those with Pr, Nd or a noble gas.", "properties": {"valence offset": {"bar": "missed, with a mean error in a change of 0.92 eV, against a bar of 0.35 and 1.76 for predicting no change", "least_change_taken_as_resolved": "0.95 eV"}, "conduction offset": {"bar": "missed, with a mean error in a change of 0.70 eV, against a bar of 0.35 and 1.42 for predicting no change", "least_change_taken_as_resolved": "0.95 eV"}}}, "known_limit": "Our DFT code often warns that a k-mesh, which is shifted off Γ, lacks the crystal's symmetry. For 107 bulk crystals with that warning, the HSE06 gaps were within 0.1 eV of VASP's. Its effect on the slabs is untested.", "warnings": ["Nothing tests how far the two crystals would react in time, or whether this interface could be grown. Other faces, endings or oxygen contents can give very different values."], "caution": "Some of these results are doubtful; see the notes after them.", "substrate": {"formula": "PbTiO3", "space_group": "P4mm", "lattice_lengths_A": [3.895, 3.895, 4.133], "face": "(100)", "cells_in_the_ending": 1, "outer_planes_before_relaxing": "TiO₂, PbO at 1.9 Å", "on_the_relaxed_bare_face": "each element's outermost atom lies at a depth of 0.0 Å for O, 0.2 Å for Ti and 1.8 Å for Pb", "hse06_gap_eV": 2.84, "r2scan_rvv10_gap_without_spin_orbit_coupling_eV": 2.0, "spin_orbit_coupling_included": true, "bare_ionisation_energy_eV": 6.11, "bare_electron_affinity_eV": 3.27}, "film": {"formula": "BiSe2", "space_group": "C2/m", "lattice_lengths_A": [16.756, 4.162, 12.138], "face": "(100)", "cells_in_the_ending": 1, "outer_planes_before_relaxing": "BiSe, Se at 0.7 Å, Bi at 1.3 Å, Se at 1.7 Å", "on_the_relaxed_bare_face": "each element's outermost atom lies at a depth of 0.0 Å for Se and 1.0 Å for Bi", "note": "The lattice lengths are the unstrained crystal's, and the bare levels the strained film's.", "hse06_gap_eV": 0.7, "r2scan_rvv10_gap_without_spin_orbit_coupling_eV": 1.05, "spin_orbit_coupling_included": true, "bare_ionisation_energy_eV": 5.81, "bare_electron_affinity_eV": 5.11}, "fit": "1 cell of BiSe₂(100) on 3 of PbTiO₃(100), with [010] along [001], in 48.3 Å² and 123 atoms; the film is strained by −0.7% and −3.7% in the plane and +1.6% along its normal", "values": {"valence_offset_eV": 1.4, "conduction_offset_eV": -0.74, "work_of_separation_J_per_m2": 0.68, "shortest_distance_across_A": 2.3, "interface_dipole_eV": 1.09, "alignment": "straddling (type I), with the lower conduction edge in BiSe₂ and the higher valence edge in BiSe₂"}, "standard_errors": {}, "definitions": {"valence_offset_eV": "The film's valence edge less the substrate's.", "conduction_offset_eV": "The film's conduction edge less the substrate's.", "work_of_separation_J_per_m2": "The energy to part the interface into two relaxed slabs, with the film still strained.", "shortest_distance_across_A": "The shortest distance between an atom of the substrate and one of the film.", "interface_dipole_eV": "How far joining raises the film's levels against the substrate's, from where a common vacuum level puts them."}, "search": ["the learned potential PET-MAD, with D3's dispersion, relaxed 32 placings of 2 pairs of endings, and has a work of separation of 0.64 J/m² for this one", "PbTiO₃ ends, before relaxing and in one cell of its face, in TiO₂, PbO at 1.9 Å", "BiSe₂ ends, before relaxing and in one cell of its face, in BiSe, Se at 0.7 Å, Bi at 1.3 Å, Se at 1.7 Å"], "other_endings": ["in the same DFT with PbTiO₃ ending in PbO, TiO₂ at 1.9 Å, which ranks 0.25 J/m² behind: valence offset +0.69 eV, conduction offset −1.45 eV, dipole +1.38 eV and work of separation 0.44 J/m², with a bare ionisation energy of 5.12 eV for PbTiO₃ and Bi–O nearest across (its joined cell's furthest atom, of Bi, moved 0.74 Å; less sure, for states deep in a bare slab's gap and a rearranged bare slab)"], "bonding": "shortest distance across 2.30 Å (Bi–O, the film's atom first); contacts within 1.17 times their covalent radii and 0.7 Å of both atoms' shortest: Bi–O 2.1 per nm² at 2.30 Å, Se–Ti 4.1 per nm² at 2.63–2.72 Å", "structure": {"cell_A": [[0.0, 4.133, 0.0], [-11.686, 0.0, 0.0], [0.0, 0.0, 60.48]], "symbols": "Pb O Ti O O Pb O Ti O O Pb O Ti O O Pb O Ti O O Pb O Ti O O Pb O Ti O O Pb O Ti O O Pb O Ti O O Pb O Ti O O Pb O Ti O O Pb O Ti O O Pb O Ti O O Pb O Ti O O Pb O Ti O O Pb O Ti O O Se Bi Se Bi Se Se Se Se Bi Se Bi Se Se Bi Se Bi Se Se Se Se Bi Se Bi Se Se Bi Se Bi Se Se Se Se Bi Se Bi Se Se Bi Se Bi Se Se Se Se Bi Se Bi Se", "substrate_atoms": 75, "positions_from_the_learned_potential_A": [[-7.78, 3.96, 7.23], [-5.85, 2.58, 7.22], [-5.84, 2.21, 9.07], [-5.85, 0.44, 9.08], [-7.79, 2.58, 9.1], [-7.78, 4.12, 11.09], [-5.85, 2.56, 11.07], [-5.84, 2.23, 13.0], [-5.84, 0.44, 13.0], [-7.79, 2.54, 13.0], [-7.79, 0.02, 14.95], [-5.84, 2.54, 14.95], [-5.84, 2.23, 16.9], [-5.84, 0.44, 16.9], [-7.79, 2.54, 16.9], [-7.79, 0.02, 18.85], [-5.84, 2.54, 18.85], [-5.84, 2.23, 20.79], [-5.86, 0.46, 20.81], [-7.79, 2.57, 20.77], [-7.77, 0.05, 22.76], [-5.97, 2.54, 22.78], [-5.74, 2.2, 24.67], [-5.87, 0.45, 24.66], [-7.83, 2.56, 25.09], [-3.89, 3.96, 7.23], [-1.95, 2.58, 7.22], [-1.94, 2.21, 9.07], [-1.95, 0.44, 9.08], [-3.9, 2.58, 9.1], [-3.89, 4.12, 11.09], [-1.95, 2.56, 11.07], [-1.95, 2.23, 13.0], [-1.95, 0.44, 13.0], [-3.9, 2.54, 13.0], [-3.9, 0.02, 14.95], [-1.95, 2.54, 14.95], [-1.95, 2.23, 16.9], [-1.95, 0.44, 16.9], [-3.9, 2.54, 16.9], [-3.9, 0.02, 18.85], [-1.95, 2.54, 18.85], [-1.94, 2.21, 20.75], [-1.95, 0.45, 20.75], [-3.91, 2.54, 20.81], [-3.91, 0.05, 22.82], [-1.92, 2.5, 22.67], [-1.93, 2.19, 24.48], [-1.95, 0.43, 24.59], [-3.86, 2.45, 24.52], [-11.68, 3.96, 7.23], [-9.74, 2.58, 7.22], [-9.73, 2.21, 9.07], [-9.74, 0.44, 9.08], [-0.0, 2.58, 9.1], [-11.68, 4.12, 11.09], [-9.74, 2.56, 11.07], [-9.74, 2.23, 13.0], [-9.74, 0.44, 13.0], [0.0, 2.54, 13.0], [0.0, 0.02, 14.95], [-9.74, 2.54, 14.95], [-9.74, 2.23, 16.9], [-9.74, 0.44, 16.9], [0.0, 2.54, 16.9], [0.0, 0.02, 18.85], [-9.74, 2.54, 18.85], [-9.73, 2.24, 20.79], [-9.72, 0.46, 20.81], [-11.67, 2.54, 20.79], [-11.63, 0.04, 22.83], [-9.66, 2.55, 22.77], [-9.78, 2.22, 24.67], [-9.7, 0.47, 24.65], [-0.03, 2.48, 24.6], [-6.51, 4.04, 53.26], [-2.98, 2.56, 52.53], [-0.64, 1.68, 52.04], [-7.11, 1.95, 51.46], [-9.24, 4.04, 51.33], [-3.14, 0.52, 50.64], [-5.27, 4.05, 49.61], [-10.21, 4.06, 49.16], [-0.5, 1.99, 48.76], [-7.58, 2.06, 48.0], [-4.9, 1.99, 47.47], [-2.16, 4.07, 47.27], [-10.92, 2.03, 46.28], [-8.18, 4.11, 46.07], [-5.52, 4.06, 45.51], [-0.8, 4.08, 44.87], [-2.84, 2.04, 44.53], [-7.92, 2.01, 43.89], [-10.06, 2.02, 42.89], [-3.46, 1.99, 42.26], [-5.49, 4.08, 41.91], [-0.77, 4.1, 41.27], [-9.8, 4.06, 40.71], [-7.06, 2.0, 40.51], [-4.14, 4.09, 39.52], [-1.39, 2.04, 39.31], [-10.42, 2.0, 38.75], [-5.7, 2.01, 38.12], [-7.74, 4.1, 37.77], [-1.13, 4.07, 37.13], [-3.28, 4.08, 36.13], [-8.36, 4.06, 35.5], [-10.39, 2.01, 35.15], [-5.67, 2.03, 34.51], [-3.01, 1.99, 33.95], [-0.27, 4.07, 33.75], [-9.04, 2.03, 32.76], [-6.29, 4.11, 32.55], [-3.62, 4.09, 32.01], [-10.64, 4.01, 31.34], [-0.99, 2.01, 30.84], [-6.32, 1.99, 30.49], [-8.79, 2.22, 28.87], [-2.15, 2.34, 28.79], [-4.33, 0.57, 29.09], [-10.46, 2.91, 27.2], [-7.94, 3.98, 26.91], [-5.37, 2.55, 27.24]], "relaxed_positions_A": [[-7.78, 3.96, 7.23], [-5.85, 2.58, 7.22], [-5.84, 2.21, 9.07], [-5.85, 0.44, 9.08], [-7.79, 2.58, 9.1], [-7.78, 4.12, 11.09], [-5.85, 2.56, 11.07], [-5.84, 2.23, 13.0], [-5.84, 0.44, 13.0], [-7.79, 2.54, 13.0], [-7.79, 0.02, 14.95], [-5.84, 2.54, 14.95], [-5.84, 2.23, 16.9], [-5.84, 0.44, 16.9], [-7.79, 2.54, 16.9], [-7.79, 0.02, 18.85], [-5.84, 2.54, 18.85], [-5.85, 2.23, 20.79], [-5.87, 0.46, 20.8], [-7.79, 2.57, 20.76], [-7.79, 0.07, 22.74], [-5.99, 2.53, 22.78], [-5.77, 2.2, 24.66], [-5.89, 0.45, 24.67], [-7.82, 2.55, 25.11], [-3.89, 3.96, 7.23], [-1.95, 2.58, 7.22], [-1.94, 2.21, 9.07], [-1.95, 0.44, 9.08], [-3.9, 2.58, 9.1], [-3.89, 4.12, 11.09], [-1.95, 2.56, 11.07], [-1.95, 2.23, 13.0], [-1.95, 0.44, 13.0], [-3.9, 2.54, 13.0], [-3.9, 0.02, 14.95], [-1.95, 2.54, 14.95], [-1.95, 2.23, 16.9], [-1.95, 0.44, 16.9], [-3.9, 2.54, 16.9], [-3.9, 0.02, 18.85], [-1.95, 2.54, 18.85], [-1.95, 2.21, 20.76], [-1.95, 0.45, 20.77], [-3.91, 2.53, 20.81], [-3.92, 0.06, 22.84], [-1.92, 2.51, 22.69], [-1.94, 2.19, 24.49], [-1.95, 0.43, 24.59], [-3.87, 2.44, 24.49], [-11.68, 3.96, 7.23], [-9.74, 2.58, 7.22], [-9.73, 2.21, 9.07], [-9.74, 0.44, 9.08], [-0.0, 2.58, 9.1], [-11.68, 4.12, 11.09], [-9.74, 2.56, 11.07], [-9.74, 2.23, 13.0], [-9.74, 0.44, 13.0], [0.0, 2.54, 13.0], [0.0, 0.02, 14.95], [-9.74, 2.54, 14.95], [-9.74, 2.23, 16.9], [-9.74, 0.44, 16.9], [0.0, 2.54, 16.9], [0.0, 0.02, 18.85], [-9.74, 2.54, 18.85], [-9.74, 2.24, 20.79], [-9.72, 0.46, 20.8], [-11.67, 2.54, 20.79], [-11.66, 0.05, 22.83], [-9.63, 2.55, 22.77], [-9.8, 2.23, 24.66], [-9.7, 0.48, 24.64], [-0.03, 2.48, 24.58], [-6.52, 4.02, 53.26], [-3.0, 2.54, 52.52], [-0.65, 1.65, 52.04], [-7.12, 1.93, 51.46], [-9.25, 4.02, 51.33], [-3.15, 0.5, 50.63], [-5.28, 4.03, 49.6], [-10.22, 4.04, 49.16], [-0.52, 1.96, 48.75], [-7.59, 2.03, 48.0], [-4.92, 1.96, 47.47], [-2.17, 4.05, 47.26], [-10.94, 2.0, 46.27], [-8.19, 4.08, 46.06], [-5.54, 4.04, 45.5], [-0.82, 4.05, 44.87], [-2.85, 2.01, 44.52], [-7.93, 1.98, 43.89], [-10.08, 1.99, 42.88], [-3.47, 1.97, 42.25], [-5.5, 4.05, 41.9], [-0.78, 4.07, 41.27], [-9.82, 4.03, 40.71], [-7.07, 1.98, 40.5], [-4.15, 4.07, 39.51], [-1.4, 2.01, 39.31], [-10.44, 1.97, 38.74], [-5.72, 1.99, 38.11], [-7.75, 4.08, 37.76], [-1.15, 4.05, 37.13], [-3.29, 4.06, 36.12], [-8.37, 4.03, 35.49], [-10.4, 1.99, 35.14], [-5.68, 2.01, 34.51], [-3.03, 1.96, 33.95], [-0.28, 4.05, 33.74], [-9.05, 2.0, 32.75], [-6.3, 4.08, 32.55], [-3.62, 4.07, 32.01], [-10.64, 3.99, 31.34], [-0.98, 1.99, 30.85], [-6.34, 1.95, 30.49], [-8.75, 2.21, 28.84], [-2.1, 2.38, 28.79], [-4.3, 0.66, 29.06], [-10.45, 2.95, 27.2], [-7.92, 4.01, 26.88], [-5.25, 2.6, 27.21]], "largest_force_eV_per_A": 0.023}, "notes_on_the_results": {"warnings": ["Alone, the slab of BiSe₂ has states deep in its gap, as a face that isn't fully reconstructed does. Its bare levels, the dipole and the work may therefore be far from a real surface's, and so may the line-up where the crystals hardly bond.", "The joined cell has rearranged, moving an atom of Se in BiSe₂ by 1.3 Å, and another search could end elsewhere.", "Alone, the slab of BiSe₂ has rearranged, moving an atom of Se by 2.3 Å. Its bare levels are that slab's, and the work is measured against it.", "The comparison with measurements had no search of the whole zone, and took every spin–orbit shift from r²SCAN, so it doesn't test how the edges of PbTiO₃ and BiSe₂ are found here."]}, "run_times": ["structure search with the learned potential PET-MAD and D3 (123 atoms): 344 s on 16 vCPUs (AMD EPYC).", "r²SCAN+rVV10 potentials and edges of a bulk crystal in our DFT code, 2 runs (5 to 12 atoms): 4 to 14 s each on 16 vCPUs (AMD EPYC).", "HSE06 band edges of a bulk crystal in our DFT code, 2 runs (5 to 12 atoms): 10 to 15 s each on 16 vCPUs (AMD EPYC).", "r²SCAN+rVV10 relaxation of a slab in our DFT code, 5 runs (48 to 123 atoms): 33 to 565 s each on 16 vCPUs (AMD EPYC, Intel Xeon).", "r²SCAN+rVV10 single point of a slab in our DFT code, 5 runs (48 to 123 atoms): 30 to 236 s each on 16 vCPUs (AMD EPYC, Intel Xeon).", "HSE06 band edges of PbTiO₃, at listed points and over the zone, in our DFT code (5 atoms): 12 s on 16 vCPUs (AMD EPYC).", "HSE06 band edges of PbTiO₃ over the zone, without and with spin–orbit coupling, each started from r²SCAN, in our DFT code (5 atoms): 39 s on 16 vCPUs (Intel Xeon).", "HSE06 band edges of BiSe₂, at listed points and over the zone, in our DFT code (12 atoms): 23 s on 16 vCPUs (AMD EPYC).", "HSE06 band edges of BiSe₂ over the zone, without and with spin–orbit coupling, each started from r²SCAN, in our DFT code (12 atoms): 514 s on 16 vCPUs (Intel Xeon)."]}